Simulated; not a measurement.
{"formula": "Fr2KGdF6", "space_group": "P-1", "property": "effective masses", "method": {"name": "r²SCAN without spin–orbit coupling or phonons, as the bare bands' conductivity masses, averaged over each edge's carriers at 300 K", "program": "The DFT code and BoltzTraP2 26.3.1"}, "notes": ["A carrier's mass is the harmonic mean over directions.", "The distance to the next band is the least at one k-point, among the states within 0.1 eV of the edge.", "A density-of-states mass is that of one band with both spins which would hold as many carriers.", "Spin–orbit coupling on its heavy atoms can change the masses markedly.", "The moments are held in their order, which a real crystal may have lost at 300 K. Another order, even of nearly the same energy, can halve or double a heavy mass.", "The remaining notes are on the crystal's structure and ground state.", "The crystal's structure is within 0.1 Å of space group I4/m.", "Nearly all the compounds of Fr from which the hull is built are copies of like elements' compounds, so a missing competing phase is likelier than usual.", "The gap of a halide in r²SCAN is typically 25 to 35% too narrow, by our tests.", "With spin–orbit coupling a gap in r²SCAN is usually too narrow, so it needn't be nearer the real one than the gap without.", "r²SCAN can choose the wrong magnetic order, or give one to a crystal that really has none."], "caution": "Some of these results are doubtful; see the notes after them.", "structure": {"cell": {"a": 6.766, "b": 6.766, "c": 6.773, "alpha": 60.06, "beta": 60.07, "gamma": 90}, "sites": [["Fr", "2i", 0.2499, 0.7499, 0.5], ["K", "1a", 0, 0, 0], ["Gd", "1e", 0.5, 0.5, 0], ["F", "2i", 0.2515, 0.2862, 1.0005], ["F", "2i", 0.2672, 0.272, 0.4618], ["F", "2i", 0.2888, 0.7506, 0.9953]], "relaxed_in": "r²SCAN", "starting_structure": "a guess, made by putting other elements into another crystal's structure, with its cell estimated from like compounds, by learned potentials and a fit to DFT's volumes"}, "values": {"electron_mass_mₑ": 1.2, "electron_masses_by_direction_mₑ": {"at 3° from the normal to the ab plane": 1.2, "across that direction": 1.2}, "electron_density_of_states_mass_mₑ": 0.56, "effective_density_of_conduction_states_at_300_K_per_cm3": 1.1e+19, "conduction_bottom_at": "Γ", "distance_to_the_next_conduction_band_of_its_spin_eV": 0.07, "distance_to_the_conduction_bottom_of_the_other_spin_eV": 0.06, "hole_mass_mₑ": 19, "hole_masses_by_direction_mₑ": {"at 13° from [11−1]": 19, "at 19° from [1−10]": 19, "at 16° from c": 19}, "hole_density_of_states_mass_mₑ": 22, "effective_density_of_valence_states_at_300_K_per_cm3": 2.6e+21, "valence_top_at": "Γ", "distance_to_the_next_valence_band_of_its_spin_eV": 0.0, "distance_to_the_valence_top_of_the_other_spin_eV": 0.91}, "ground_state": {"method": "r²SCAN", "program": "dft", "energy_above_hull_meV_per_atom": 0, "magnetic_order": "ferromagnetic", "kind_of_order_is_decided_in_this_method": false}, "notes_on_the_results": {"notes": ["Three bands of one spin meet at the valence top, to within 5 meV.", "The interpolation failed our checks on a uniform k-mesh of 216 points, so these masses are from one of 729, with any finer points near the band edges.", "The remaining notes are on the crystal's structure and ground state.", "The magnetic order is undecided, since the lowest states are too close to rank with confidence."], "on_the_method": {"known_error": "We have no test on magnets or on bands as narrow as its holes', whose masses depend strongly on the functional, and whose real carriers often hop as small polarons."}}, "run_times": {"this_property": ["r²SCAN single point with band energies, 12 runs (10 atoms, 6×6×6 k-mesh, spin-polarised): from 86 s (bands at 365 k-points) to 3.1 min (bands at 320 k-points) on 16 vCPUs (Intel Xeon), summing to 25 min.", "BoltzTraP2, band interpolation and Boltzmann transport (10 atoms, 15 bands, 637 irreducible k-points): 13 s on 4 vCPUs (Intel Xeon).", "BoltzTraP2, band interpolation and Boltzmann transport (10 atoms, 15 bands, 1,880 irreducible k-points): 43 s on 32 vCPUs (Intel Xeon).", "Together these used 7.0 vCPU-hours."]}}